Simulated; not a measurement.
{"formula": "InPTe4", "space_group": "P-42c", "property": "Bader charges", "method": {"name": "r²SCAN+rVV10, with Bader's analysis of the density", "program": "our DFT code", "known_error": "In our tests on over 100 crystals, our DFT code's and VASP's mean charges of an element differed by 0.01 e in the median, and by about 0.3 e at most, in perchlorates, where our DFT code's match a calculation with all the electrons."}, "notes": ["A Bader charge is not an oxidation state: in a salt it's usually smaller, and in an alloy it also counts how the atoms share the space.", "Our own script averages the atoms' charges, and gives any maximum of the density on a bond between two like atoms of a non-metal or metalloid to those atoms.", "The values leave out spin–orbit coupling.", "The remaining notes are on the crystal's structure and ground state.", "Without spin–orbit coupling, a narrow gap in r²SCAN+rVV10 of a compound of Sb, Te, Hg or Tl can be too wide as well as too narrow."], "structure": {"cell": {"a": 6.97, "c": 9.162}, "sites": [["In", "2a", 0, 0, 0.25], ["P", "2b", 0.5, 0, 0.25], ["Te", "8n", 0.1906, 0.2786, 0.5885]], "relaxed_in": "r²SCAN+rVV10", "starting_structure": "a guess, made by putting other elements into a structure that a learned potential had relaxed, and scaling its cell"}, "values": {"mean_charges_e": {"In": 0.85, "P": -0.26, "Te": -0.15}, "mean_basin_volumes_Å3": {"In": 21.3, "P": 20.8, "Te": 44.1}}, "ground_state": {"method": "r²SCAN+rVV10", "program": "our DFT code", "energy_above_hull_meV_per_atom": 132, "magnetic_order": "none"}, "notes_on_the_results": {"notes": ["The remaining notes are on the crystal's structure and ground state.", "Another structure of this formula, one built by analogy with a form of InPS₄, in space group I-4, lies 15 meV per atom below the crystal."]}, "run_times": {"this_property": ["Our DFT code, r²SCAN+rVV10 single point with Bader charges (12 atoms, 96 k-points): 47 s on 4 vCPUs (AMD EPYC)."]}}